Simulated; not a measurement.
{"material": "Pnnm PtO₂(110) on Fm-3m PbSe(100)", "family": "junctions of semiconductors and insulators", "design": {"substrate": "PbSe", "film": "PtO2", "fit": 1}, "method": "One abrupt interface between two stoichiometric slabs in vacuum, at 0 K, with the film strained to the substrate. Indices are on the axes of each space group's standard setting. Each crystal was relaxed beforehand in r²SCAN+rVV10 in VASP. The learned potential PET-MAD ranked its faces and endings, and with D3 chose the arrangement, and but for magnetic metals and some other magnets set the film's thinning and inner displacements and each slab's far face, which DFT holds as they are. r²SCAN+rVV10 in our DFT code (PAW, 480 eV, dipole correction) relaxed up to 6 Å on each side of the interface, and the same atoms of each slab alone, for up to three pairs of endings. The values are those of the pair with the highest work of separation less the cost of its two cuts, which is the potential's less what the bare slabs gain in DFT. Band edges are those of the unstrained bulk crystals in HSE06, plus any spin–orbit shift, lined up by the atoms' potentials in each slab's middle, and followed to the interface along any field there. The spin–orbit shifts of PbSe and PtO₂ are HSE06's own, on that build. They're how far the whole zone's edges move, against the mean potential, when the coupling is turned on.", "check_against_measurements": {"summary": "The valence offsets were compared with published measurements on 103 pairs, whatever face was measured, and the conduction offsets on 40, many of them derived from measured gaps. They were 0.91 and 0.93 eV off (root mean square). Half of the valence offsets were within 0.38 eV, but 19 missed by over 1 eV, and the worst by 3.9 eV. Sorted afterwards, those with a face that is said to be made neutral by a partly filled plane, or with a warning of a field, did no better than predicting no change, and those with a gap of over 6 eV were about 1.2 eV off. The work and the dipole are unchecked. About a fifth of the library was added after this comparison: most of its magnets, ordered alloys and semimetals, every crystal of over 24 atoms, and those with Pr, Nd or a noble gas.", "properties": {"valence offset": {"bar": "missed, with a mean error in a change of 0.92 eV, against a bar of 0.35 and 1.76 for predicting no change", "least_change_taken_as_resolved": "0.95 eV"}, "conduction offset": {"bar": "missed, with a mean error in a change of 0.70 eV, against a bar of 0.35 and 1.42 for predicting no change", "least_change_taken_as_resolved": "0.95 eV"}}}, "known_limit": "Our DFT code often warns that a k-mesh, which is shifted off Γ, lacks the crystal's symmetry. For 107 bulk crystals with that warning, the HSE06 gaps were within 0.1 eV of VASP's. Its effect on the slabs is untested.", "warnings": ["Nothing tests how far the two crystals would react in time, or whether this interface could be grown. Other faces, endings or oxygen contents can give very different values."], "caution": "Some of these results are doubtful; see the notes after them.", "substrate": {"formula": "PbSe", "space_group": "Fm-3m", "lattice_lengths_A": [6.145, 6.145, 6.145], "face": "(100)", "cells_in_the_ending": 1, "outer_planes_before_relaxing": "PbSe, PbSe at 3.1 Å", "on_the_relaxed_bare_face": "each element's outermost atom lies at a depth of 0.0 Å for Se and 0.1 Å for Pb", "hse06_gap_eV": 0.15, "r2scan_rvv10_gap_without_spin_orbit_coupling_eV": 0.57, "spin_orbit_coupling_included": true, "bare_ionisation_energy_eV": 4.52, "bare_electron_affinity_eV": 4.36}, "film": {"formula": "PtO2", "space_group": "Pnnm", "lattice_lengths_A": [4.501, 4.525, 3.154], "face": "(110)", "cells_in_the_ending": 1, "outer_planes_before_relaxing": "O, O at 0.9 Å, Pt₂ at 1.2 Å, O at 1.5 Å", "on_the_relaxed_bare_face": "each element's outermost atom lies at a depth of 0.0 Å for O and 1.2 Å for Pt", "note": "The lattice lengths are the unstrained crystal's, and the bare levels the strained film's.", "hse06_gap_eV": 2.06, "r2scan_rvv10_gap_without_spin_orbit_coupling_eV": 0.87, "spin_orbit_coupling_included": true, "bare_ionisation_energy_eV": 8.2, "bare_electron_affinity_eV": 6.14}, "fit": "2 cells of PtO₂(110) on 2 of PbSe(100), with [1-10] along [001], in 37.8 Å² and 116 atoms; the film is strained by −2.6% and −3.7% in the plane and +2.1% along its normal", "values": {"valence_offset_eV": -1.18, "conduction_offset_eV": 0.73, "work_of_separation_J_per_m2": 1.43, "shortest_distance_across_A": 2.32, "interface_dipole_eV": 2.5, "alignment": "straddling (type I), with the lower conduction edge in PbSe and the higher valence edge in PbSe"}, "standard_errors": {}, "definitions": {"valence_offset_eV": "The film's valence edge less the substrate's.", "conduction_offset_eV": "The film's conduction edge less the substrate's.", "work_of_separation_J_per_m2": "The energy to part the interface into two relaxed slabs, with the film still strained.", "shortest_distance_across_A": "The shortest distance between an atom of the substrate and one of the film.", "interface_dipole_eV": "How far joining raises the film's levels against the substrate's, from where a common vacuum level puts them."}, "search": ["the learned potential PET-MAD, with D3's dispersion, relaxed 32 placings, and has a work of separation of 1.44 J/m² for this one", "PbSe ends, before relaxing and in one cell of its face, in PbSe, PbSe at 3.1 Å", "PtO₂ ends, before relaxing and in one cell of its face, in O, O at 0.9 Å, Pt₂ at 1.2 Å, O at 1.5 Å"], "other_endings": [], "bonding": "shortest distance across 2.32 Å (O–Pb, the film's atom first); contacts within 1.17 times their covalent radii and 0.7 Å of both atoms' shortest: O–Pb 5.3 per nm² at 2.32–2.46 Å, Pt–Se 2.6 per nm² at 2.48 Å, Pt–Pb 2.6 per nm² at 2.77 Å", "structure": {"cell_A": [[4.345, 4.345, 0.0], [-4.345, 4.345, 0.0], [0.0, 0.0, 60.48]], "symbols": "Pb Se Pb Se Pb Se Pb Se Pb Se Pb Se Pb Se Pb Se Pb Se Pb Se Pb Se Pb Se Pb Se Pb Se Pb Se Pb Se O O Pt Pt O O O O Pt Pt O O O O Pt Pt O O O O Pt Pt O O O O Pt Pt O O O O Pt Pt O O O O Pt Pt O O O O Pt Pt O O O O Pt Pt O O O O Pt Pt O O O O Pt Pt O O O O Pt Pt O O O O Pt Pt O O O O Pt Pt O O", "substrate_atoms": 32, "positions_from_the_learned_potential_A": [[2.17, 2.17, 7.37], [-0.0, 8.68, 7.35], [4.34, 4.34, 10.25], [2.17, 2.17, 10.25], [2.17, 2.17, 13.45], [0.0, 0.0, 13.45], [0.0, 0.0, 16.53], [2.17, 2.17, 16.53], [2.17, 2.17, 19.6], [0.0, 0.0, 19.6], [0.0, 0.0, 22.67], [2.17, 2.17, 22.67], [-2.07, 6.51, 25.62], [-0.03, 8.65, 25.64], [-3.85, 4.54, 29.03], [-1.39, 6.93, 29.84], [2.17, 6.52, 7.37], [-0.0, 4.34, 7.35], [-0.0, 4.34, 10.25], [2.17, 6.51, 10.25], [-2.17, 2.17, 13.45], [0.0, 4.35, 13.45], [0.0, 4.35, 16.53], [-2.17, 2.17, 16.53], [-2.17, 2.17, 19.6], [0.0, 4.35, 19.6], [0.0, 4.35, 22.67], [-2.17, 2.17, 22.67], [-2.14, 2.19, 25.9], [-0.02, 4.37, 25.61], [0.46, 4.43, 29.59], [-1.93, 2.34, 28.65], [-1.33, 2.59, 53.13], [1.35, 3.1, 52.43], [1.09, 5.01, 51.94], [-0.01, 1.74, 51.93], [3.0, 4.75, 51.54], [-0.84, 3.08, 50.66], [0.87, 4.78, 49.9], [-0.82, 0.92, 49.07], [-1.07, 2.84, 48.68], [2.19, 3.93, 48.67], [0.84, 2.58, 48.28], [1.33, 5.25, 47.42], [-1.29, 2.62, 46.67], [1.37, 3.11, 45.82], [1.11, 5.02, 45.41], [0.03, 1.76, 45.41], [3.03, 4.76, 45.02], [-0.83, 3.09, 44.17], [0.9, 4.8, 43.41], [-0.79, 0.95, 42.56], [-1.05, 2.86, 42.16], [2.21, 3.95, 42.16], [0.87, 2.6, 41.76], [1.36, 5.27, 40.91], [-1.27, 2.64, 40.15], [1.39, 3.13, 39.3], [1.13, 5.04, 38.9], [0.05, 1.79, 38.9], [3.05, 4.78, 38.5], [-0.81, 3.11, 37.65], [0.92, 4.82, 36.89], [-0.77, 0.96, 36.04], [-1.03, 2.88, 35.65], [2.23, 3.97, 35.65], [0.89, 2.62, 35.25], [1.34, 5.25, 34.45], [-1.28, 2.64, 33.66], [1.37, 3.12, 32.74], [1.1, 5.03, 32.25], [0.02, 1.77, 32.41], [3.03, 4.78, 31.84], [-0.88, 3.03, 31.15], [-3.5, 4.77, 53.13], [-0.82, 5.27, 52.43], [-1.09, 7.18, 51.94], [-2.18, 3.92, 51.93], [0.82, 6.92, 51.54], [-3.02, 5.25, 50.66], [-1.31, 6.95, 49.9], [-2.99, 3.1, 49.07], [-3.25, 5.01, 48.68], [0.01, 6.1, 48.67], [-1.33, 4.75, 48.28], [-0.84, 7.42, 47.42], [-3.46, 4.79, 46.67], [-0.8, 5.28, 45.82], [-1.06, 7.19, 45.41], [-2.15, 3.94, 45.41], [0.86, 6.93, 45.02], [-3.0, 5.26, 44.17], [-1.28, 6.97, 43.41], [-2.97, 3.12, 42.56], [-3.22, 5.03, 42.16], [0.04, 6.12, 42.16], [-1.31, 4.77, 41.76], [-0.82, 7.44, 40.91], [-3.44, 4.81, 40.15], [-0.78, 5.31, 39.3], [-1.04, 7.22, 38.9], [-2.12, 3.96, 38.9], [0.88, 6.96, 38.5], [-2.98, 5.28, 37.65], [-1.25, 7.0, 36.89], [-2.95, 3.14, 36.04], [-3.2, 5.05, 35.64], [0.06, 6.14, 35.65], [-1.28, 4.8, 35.25], [-0.83, 7.42, 34.38], [-3.46, 4.8, 33.66], [-0.8, 5.29, 32.74], [-1.08, 7.19, 32.28], [-2.15, 3.93, 32.4], [0.86, 6.95, 31.83], [-3.11, 5.15, 31.14]], "relaxed_positions_A": [[2.17, 2.17, 7.37], [-0.0, 8.68, 7.35], [4.34, 4.34, 10.25], [2.17, 2.17, 10.25], [2.17, 2.17, 13.45], [0.0, 0.0, 13.45], [0.0, 0.0, 16.53], [2.17, 2.17, 16.53], [2.17, 2.17, 19.6], [0.0, 0.0, 19.6], [0.0, 0.0, 22.67], [2.17, 2.17, 22.67], [-2.16, 6.58, 25.61], [-0.01, 8.63, 25.67], [-3.81, 4.58, 28.98], [-1.37, 6.97, 29.78], [2.17, 6.52, 7.37], [-0.0, 4.34, 7.35], [-0.0, 4.34, 10.25], [2.17, 6.51, 10.25], [-2.17, 2.17, 13.45], [0.0, 4.35, 13.45], [0.0, 4.35, 16.53], [-2.17, 2.17, 16.53], [-2.17, 2.17, 19.6], [0.0, 4.35, 19.6], [0.0, 4.35, 22.67], [-2.17, 2.17, 22.67], [-2.05, 2.19, 25.83], [0.05, 4.28, 25.69], [0.46, 4.45, 29.6], [-1.85, 2.26, 28.6], [-1.37, 2.58, 53.06], [1.31, 3.08, 52.37], [1.04, 4.99, 51.87], [-0.05, 1.73, 51.86], [2.95, 4.73, 51.48], [-0.89, 3.06, 50.59], [0.82, 4.77, 49.83], [-0.86, 0.91, 49.0], [-1.12, 2.83, 48.61], [2.14, 3.91, 48.6], [0.8, 2.57, 48.21], [1.29, 5.23, 47.35], [-1.33, 2.6, 46.6], [1.32, 3.1, 45.75], [1.07, 5.01, 45.35], [-0.02, 1.75, 45.35], [2.99, 4.75, 44.95], [-0.87, 3.07, 44.1], [0.85, 4.79, 43.34], [-0.84, 0.93, 42.49], [-1.09, 2.85, 42.09], [2.17, 3.93, 42.09], [0.82, 2.58, 41.69], [1.31, 5.26, 40.84], [-1.31, 2.63, 40.08], [1.35, 3.12, 39.24], [1.09, 5.03, 38.83], [0.01, 1.77, 38.83], [3.01, 4.77, 38.43], [-0.85, 3.09, 37.58], [0.87, 4.81, 36.83], [-0.8, 0.96, 35.99], [-1.07, 2.87, 35.59], [2.19, 3.96, 35.6], [0.84, 2.61, 35.19], [1.32, 5.25, 34.41], [-1.3, 2.65, 33.6], [1.38, 3.16, 32.72], [1.11, 5.06, 32.23], [0.03, 1.81, 32.35], [3.03, 4.82, 31.79], [-0.89, 3.05, 31.11], [-3.54, 4.75, 53.06], [-0.87, 5.26, 52.37], [-1.13, 7.17, 51.87], [-2.22, 3.9, 51.86], [0.78, 6.91, 51.48], [-3.06, 5.24, 50.59], [-1.35, 6.94, 49.83], [-3.03, 3.08, 49.0], [-3.29, 5.0, 48.61], [-0.03, 6.08, 48.6], [-1.38, 4.74, 48.21], [-0.88, 7.41, 47.35], [-3.5, 4.78, 46.6], [-0.85, 5.27, 45.75], [-1.1, 7.18, 45.35], [-2.19, 3.92, 45.35], [0.81, 6.92, 44.95], [-3.04, 5.24, 44.1], [-1.32, 6.96, 43.34], [-3.01, 3.11, 42.49], [-3.26, 5.02, 42.09], [-0.01, 6.11, 42.09], [-1.35, 4.76, 41.69], [-0.86, 7.43, 40.84], [-3.48, 4.8, 40.08], [-0.83, 5.29, 39.24], [-1.08, 7.2, 38.83], [-2.17, 3.94, 38.83], [0.84, 6.94, 38.43], [-3.02, 5.27, 37.58], [-1.3, 6.98, 36.83], [-2.98, 3.14, 35.99], [-3.24, 5.04, 35.58], [0.02, 6.13, 35.6], [-1.32, 4.78, 35.19], [-0.85, 7.43, 34.34], [-3.45, 4.83, 33.59], [-0.79, 5.33, 32.72], [-1.07, 7.22, 32.23], [-2.14, 3.97, 32.35], [0.87, 6.98, 31.79], [-3.09, 5.2, 31.09]], "largest_force_eV_per_A": 0.075}, "notes_on_the_results": {"warnings": ["Spin–orbit coupling may close or invert PbSe's gap, so its edges may be out by a few tenths of an eV.", "Alone, the slab of PtO₂ has states deep in its gap, as a face that isn't fully reconstructed does. Its bare levels, the dipole and the work may therefore be far from a real surface's, and so may the line-up where the crystals hardly bond.", "The joined cell has next to no gap in r²SCAN, so the offsets depend on how the states there are filled.", "The joined cell has rearranged, moving an atom of Se in PbSe by 1.3 Å, and another search could end elsewhere.", "The comparison with measurements had no search of the whole zone, and took every spin–orbit shift from r²SCAN, so it doesn't test how the edges of PbSe and PtO₂ are found here."]}, "run_times": ["structure search with the learned potential PET-MAD and D3 (116 atoms): 444 s on 16 vCPUs (AMD EPYC).", "r²SCAN+rVV10 potentials and edges of a bulk crystal in our DFT code, 2 runs (2 to 6 atoms): 4 to 5 s each on 16 vCPUs (AMD EPYC).", "HSE06 band edges of a bulk crystal in our DFT code, 2 runs (2 to 6 atoms): 6 s each on 16 vCPUs (AMD EPYC).", "r²SCAN+rVV10 relaxation of a slab in our DFT code, 3 runs (32 to 116 atoms): 167 to 557 s each on 16 vCPUs (AMD EPYC, Intel Xeon).", "r²SCAN+rVV10 single point of a slab in our DFT code, 3 runs (32 to 116 atoms): 15 to 183 s each on 16 vCPUs (AMD EPYC, Intel Xeon).", "HSE06 band edges of PbSe, at listed points and over the zone, in our DFT code (2 atoms): 9 s on 16 vCPUs (Intel Xeon).", "HSE06 band edges of PbSe over the zone, without and with spin–orbit coupling, each started from r²SCAN, in our DFT code (2 atoms): 41 s on 16 vCPUs (Intel Xeon).", "HSE06 band edges of PtO₂, at listed points and over the zone, in our DFT code (6 atoms): 10 s on 16 vCPUs (Intel Xeon).", "HSE06 band edges of PtO₂ over the zone, without and with spin–orbit coupling, each started from r²SCAN, in our DFT code (6 atoms): 64 s on 16 vCPUs (Intel Xeon)."]}